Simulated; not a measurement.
{"material": "amorphous Si₈₃Al₁₂Ti₅ oxide", "family": "silicate, aluminate and oxynitride glasses", "design": {"Al": 12, "Mg": 0, "Sr": 0, "La": 0, "Y": 0, "Sc": 0, "Ta": 0, "Ti": 5, "nitrogen": 0}, "nominal_atomic_percent": {"Si": 28.23, "Al": 4.08, "Ti": 1.7, "O": 65.99}, "method": "One small cell of this glass, which a learned potential quenched from the melt. r²SCAN in the DFT code relaxed the atoms without spin, in a cell whose volume the potential had set, and HSE06 was run on the result. A gap lies between a cell's highest filled and lowest empty levels at Γ, so tail and defect states count. The formation energy is from the elements' crystals and O₂ and N₂ molecules, with no correction. The quench is many orders of magnitude faster than any real melt's, and the glass has no hydrogen or pores, so a deposited film may be denser or lighter. This composition may crystallise or unmix when it is really melted.", "check_against_measurements": "None of these values has been checked against measurements.", "atoms_in_the_cell": {"Al": 4, "O": 52, "Si": 22, "Ti": 1}, "shows_crystalline_order": false, "formation_energy_ev_per_atom": -2.93, "r2scan_gap_ev": 2.808, "hse06_gap_ev": 4.186, "relaxation": {"converged": true, "steps": 8, "energy_change_ev": -0.171, "largest_force_left_ev_per_angstrom": 0.039}, "structure_from_the_learned_potential": {"cubic_cell_side_angstrom": 10.599, "positions_angstrom": {"Al": [[1.002, 9.833, 2.538], [8.337, 6.117, 2.862], [3.966, 2.049, 8.633], [3.667, 8.915, 1.976]], "O": [[2.892, 7.403, 1.606], [0.139, 7.753, 8.629], [3.508, 7.263, 5.15], [3.243, 9.736, 5.948], [3.078, 8.034, 9.681], [1.07, 3.251, 3.783], [9.529, 7.094, 6.37], [3.539, 2.586, 2.964], [8.178, 5.128, 1.437], [4.425, 5.831, 0.383], [4.339, 1.368, 5.187], [10.453, 9.544, 6.802], [7.984, 10.491, 2.537], [9.106, 9.116, 4.47], [10.158, 9.057, 2.033], [8.756, 3.443, 10.09], [1.85, 8.954, 3.789], [2.007, 5.705, 10.15], [7.86, 9.156, 6.842], [2.945, 1.263, 7.523], [9.869, 1.952, 5.149], [6.449, 9.51, 9.138], [7.77, 2.522, 1.745], [7.9, 7.774, 2.54], [9.605, 2.797, 7.681], [9.878, 4.542, 5.828], [8.136, 7.392, 8.654], [5.794, 1.239, 2.952], [4.362, 9.163, 3.521], [5.008, 5.341, 8.618], [5.583, 3.486, 4.26], [1.982, 3.92, 1.426], [6.562, 0.706, 0.463], [0.796, 3.445, 9.605], [0.507, 0.818, 3.001], [9.893, 6.249, 3.737], [1.26, 6.132, 5.592], [9.139, 9.799, 9.047], [6.198, 3.874, 0.041], [3.447, 4.932, 6.435], [2.907, 5.044, 3.786], [4.77, 9.331, 0.648], [1.715, 1.198, 5.292], [7.434, 5.342, 4.11], [3.541, 3.487, 9.899], [4.314, 0.538, 9.606], [1.251, 10.12, 9.124], [4.998, 3.029, 7.666], [2.304, 9.963, 1.232], [7.693, 3.169, 5.763], [6.05, 5.09, 6.274], [9.806, 5.271, 8.494]], "Si": [[3.091, 6.774, 0.158], [9.884, 3.711, 8.99], [8.771, 9.079, 2.828], [2.385, 3.728, 2.988], [3.232, 8.779, 4.625], [4.823, 2.138, 3.859], [3.067, 0.758, 6.015], [6.738, 4.286, 5.043], [4.919, 4.632, 10.05], [0.624, 1.758, 4.27], [7.82, 9.005, 8.481], [10.32, 5.939, 5.217], [9.551, 6.785, 8.134], [2.002, 4.12, 10.442], [9.22, 8.831, 6.01], [4.851, 4.567, 7.193], [7.733, 3.789, 0.71], [5.611, 10.296, 10.291], [7.072, 1.077, 1.972], [0.006, 9.383, 8.437], [2.812, 5.824, 5.218], [9.257, 3.082, 6.108]], "Ti": [[2.789, 9.78, 10.032]]}}, "structure_relaxed_by_dft": {"cubic_cell_side_angstrom": 10.599, "positions_angstrom": {"Al": [[0.964, 9.794, 2.57], [8.303, 6.145, 2.857], [3.979, 2.045, 8.596], [3.748, 8.911, 2.004]], "O": [[2.983, 7.378, 1.706], [0.132, 7.765, 8.643], [3.511, 7.245, 5.104], [3.221, 9.7, 5.984], [3.013, 8.04, 9.788], [1.051, 3.235, 3.781], [9.554, 7.118, 6.359], [3.514, 2.522, 3.024], [8.145, 5.179, 1.398], [4.44, 5.827, 0.374], [4.37, 1.32, 5.223], [10.474, 9.571, 6.816], [8.011, 10.529, 2.544], [9.164, 9.146, 4.467], [10.135, 9.031, 2.005], [8.772, 3.454, 10.099], [1.813, 8.949, 3.83], [1.993, 5.717, 10.254], [7.88, 9.187, 6.825], [2.937, 1.246, 7.526], [9.896, 1.939, 5.178], [6.448, 9.52, 9.118], [7.721, 2.567, 1.747], [7.848, 7.814, 2.58], [9.615, 2.82, 7.682], [9.833, 4.561, 5.797], [8.128, 7.405, 8.632], [5.773, 1.218, 2.928], [4.337, 9.222, 3.568], [4.948, 5.396, 8.563], [5.569, 3.458, 4.29], [2.001, 3.828, 1.425], [6.602, 0.691, 0.458], [0.799, 3.477, 9.6], [0.481, 0.792, 3.01], [9.873, 6.292, 3.715], [1.259, 6.094, 5.545], [9.131, 9.806, 9.051], [6.21, 3.9, 10.561], [3.47, 4.896, 6.353], [2.903, 5.026, 3.733], [4.768, 9.339, 0.621], [1.756, 1.177, 5.253], [7.445, 5.279, 4.078], [3.532, 3.51, 9.858], [4.339, 0.561, 9.607], [1.238, 10.123, 9.176], [5.001, 3.049, 7.664], [2.315, 9.906, 1.249], [7.693, 3.129, 5.763], [6.09, 5.087, 6.27], [9.793, 5.296, 8.494]], "Si": [[3.097, 6.759, 0.257], [9.885, 3.738, 8.987], [8.761, 9.097, 2.828], [2.385, 3.679, 3.0], [3.204, 8.777, 4.639], [4.825, 2.099, 3.891], [3.077, 0.721, 6.016], [6.753, 4.258, 5.039], [4.921, 4.658, 9.99], [0.628, 1.737, 4.27], [7.822, 9.017, 8.456], [10.308, 5.947, 5.18], [9.546, 6.804, 8.116], [2.009, 4.118, 10.458], [9.248, 8.868, 6.001], [4.858, 4.579, 7.151], [7.722, 3.822, 0.7], [5.628, 10.313, 10.281], [7.071, 1.096, 1.977], [0.002, 9.39, 8.449], [2.81, 5.806, 5.162], [9.26, 3.087, 6.103]], "Ti": [[2.784, 9.782, 10.081]]}}, "run_times": ["a learned potential's quench at 7 K/ps in LAMMPS, 4 melts to a run, 4 runs (400 atoms): 3,993 to 4,587 s each on 4 vCPUs (AMD EPYC).", "a learned potential's quench of 6 small cells in LAMMPS (82 atoms): 355 s on 4 vCPUs (AMD EPYC).", "r²SCAN relaxation, 6 runs (79 to 82 atoms): 27 to 50 s each on 16 vCPUs (AMD EPYC, Intel Xeon).", "r²SCAN single point, 6 runs (79 to 82 atoms): 6 to 11 s each on 16 vCPUs (AMD EPYC, Intel Xeon).", "HSE06 single point, 6 runs (79 to 82 atoms): 14 to 24 s each on 16 vCPUs (AMD EPYC, Intel Xeon)."]}